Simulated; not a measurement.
{"formula": "Ti6InGe", "space_group": "Amm2", "property": "altermagnetism and spin splitting", "method": {"name": "r²SCAN", "program": "dft", "known_error": "Its classing of a given order agreed with a second analysis for all 137 antiferromagnets in our tests, so it is as sure as the calculated order and structure."}, "notes": ["These values belong to the calculated collinear order, which may well not be the real one, and another order would have others."], "caution": "The crystal's structure or ground state is in some doubt; see the notes after the results.", "values": {"is_altermagnet": false, "largest_spin_moment_within_a_sphere_μB": 0.99}, "structure": {"cell": {"a": 4.672, "b": 6.023, "c": 9.742}, "sites": [["Ti", "2a", 0, 0, 0], ["Ti", "2b", 0.5, 0, 0.2895], ["Ti", "4d", 0, 0.2308, 0.7414], ["Ti", "4e", 0.5, 0.243, 0.5574], ["In", "2a", 0, 0, 0.4798], ["Ge", "2b", 0.5, 0, 0.815]], "relaxed_in": "r²SCAN", "starting_structure": "a guess, made by putting other elements into a known structure and scaling its cell"}, "ground_state": {"method": "r²SCAN", "program": "dft", "energy_above_hull_meV_per_atom": 53, "magnetic_order": "antiferromagnetic", "kind_of_order_is_decided_in_this_method": false}, "notes_on_the_results": {"notes": ["In the calculated order, spins are parallel out to 3.66 Å, and opposed in all of the Ti1–Ti2 pairs at 4.33 Å and in none of the Ti1–Ti1 pairs at 4.67 Å. That leaves out the Ti atoms with smaller moments. An element's sites are numbered as they come in the structure. The real crystal's pattern can be another.", "It isn't an altermagnet, since a translation takes one spin's atoms to the other's, which makes the two spins' bands the same at every k-point. None of the orders that were searched is one.", "The remaining notes are on the crystal's structure and ground state.", "The crystal's relaxation began in space group P-6m2 with 8 atoms in the primitive cell, and didn't keep that symmetry.", "The magnetic order is undecided, since the lowest states are too close to rank with confidence. Only some starts reach its moments, and DFT often gives such a metal moments that the real one lacks, so this one's may not be real.", "Against the structure on which the magnetic orders were first compared, the lowest one's relaxation strains the crystal by up to 4.1% and shifts atoms by up to 0.24 Å."]}}